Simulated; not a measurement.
{"material": "R-3m RbLaSe₂(11-20) on Fm-3m SrO(100)", "family": "junctions of semiconductors and insulators", "design": {"substrate": "SrO", "film": "RbLaSe2", "fit": 1}, "method": "One abrupt interface between two stoichiometric slabs in vacuum, at 0 K, with the film strained to the substrate. Indices are on the axes of each space group's standard setting. Each crystal was relaxed beforehand in r²SCAN+rVV10 in VASP. The learned potential PET-MAD ranked its faces and endings, and with D3 chose the arrangement, and but for magnetic metals and some other magnets set the film's thinning and inner displacements and each slab's far face, which DFT holds as they are. r²SCAN+rVV10 in our DFT code (PAW, 480 eV, dipole correction) relaxed up to 6 Å on each side of the interface, and the same atoms of each slab alone, for up to three pairs of endings. The values are those of the pair with the highest work of separation less the cost of its two cuts, which is the potential's less what the bare slabs gain in DFT. Band edges are those of the unstrained bulk crystals in HSE06, plus any spin–orbit shift from r²SCAN in VASP, lined up by the atoms' potentials in each slab's middle, and followed to the interface along any field there.", "check_against_measurements": {"summary": "The valence offsets were compared with published measurements on 103 pairs, whatever face was measured, and the conduction offsets on 40, many of them derived from measured gaps. They were 0.91 and 0.93 eV off (root mean square). Half of the valence offsets were within 0.38 eV, but 19 missed by over 1 eV, and the worst by 3.9 eV. Sorted afterwards, those with a face that is said to be made neutral by a partly filled plane, or with a warning of a field, did no better than predicting no change, and those with a gap of over 6 eV were about 1.2 eV off. The work and the dipole are unchecked. About a fifth of the library was added after this comparison: most of its magnets, ordered alloys and semimetals, every crystal of over 24 atoms, and those with Pr, Nd or a noble gas.", "properties": {"valence offset": {"bar": "missed, with a mean error in a change of 0.92 eV, against a bar of 0.35 and 1.76 for predicting no change", "least_change_taken_as_resolved": "0.95 eV"}, "conduction offset": {"bar": "missed, with a mean error in a change of 0.70 eV, against a bar of 0.35 and 1.42 for predicting no change", "least_change_taken_as_resolved": "0.95 eV"}}}, "known_limit": "Our DFT code often warns that a k-mesh, which is shifted off Γ, lacks the crystal's symmetry. For 107 bulk crystals with that warning, the HSE06 gaps were within 0.1 eV of VASP's. Its effect on the slabs is untested.", "warnings": ["Nothing tests how far the two crystals would react in time, or whether this interface could be grown. Other faces, endings or oxygen contents can give very different values."], "substrate": {"formula": "SrO", "space_group": "Fm-3m", "lattice_lengths_A": [5.149, 5.149, 5.149], "face": "(100)", "cells_in_the_ending": 1, "outer_planes_before_relaxing": "SrO, SrO at 2.6 Å", "on_the_relaxed_bare_face": "each element's outermost atom lies at a depth of 0.0 Å for Sr and 0.1 Å for O", "hse06_gap_eV": 4.77, "r2scan_rvv10_gap_without_spin_orbit_coupling_eV": 3.75, "spin_orbit_coupling_included": true, "bare_ionisation_energy_eV": 4.81, "bare_electron_affinity_eV": 0.04}, "film": {"formula": "RbLaSe2", "space_group": "R-3m", "lattice_lengths_A": [4.443, 4.443, 23.658], "face": "(11-20)", "cells_in_the_ending": 1, "outer_planes_before_relaxing": "RbLaSe₂, RbLaSe₂ at 2.2 Å", "on_the_relaxed_bare_face": "each element's outermost atom lies at a depth of 0.0 Å for Rb, 0.2 Å for Se and 0.5 Å for La", "note": "The lattice lengths are the unstrained crystal's, and the bare levels the strained film's.", "hse06_gap_eV": 2.87, "r2scan_rvv10_gap_without_spin_orbit_coupling_eV": 2.58, "spin_orbit_coupling_included": true, "bare_ionisation_energy_eV": 4.96, "bare_electron_affinity_eV": 2.09}, "fit": "2 cells of RbLaSe₂(11-20) on 9 of SrO(100), with [1-10-1] along [01-3], in 119.3 Å² and 198 atoms; the film is strained by +0.4% and −2.1% in the plane and +0.7% along its normal", "values": {"valence_offset_eV": 1.2, "conduction_offset_eV": -0.7, "work_of_separation_J_per_m2": 0.6, "shortest_distance_across_A": 2.28, "interface_dipole_eV": 1.35, "alignment": "straddling (type I), with the lower conduction edge in RbLaSe₂ and the higher valence edge in RbLaSe₂"}, "standard_errors": {}, "definitions": {"valence_offset_eV": "The film's valence edge less the substrate's.", "conduction_offset_eV": "The film's conduction edge less the substrate's.", "work_of_separation_J_per_m2": "The energy to part the interface into two relaxed slabs, with the film still strained.", "shortest_distance_across_A": "The shortest distance between an atom of the substrate and one of the film.", "interface_dipole_eV": "How far joining raises the film's levels against the substrate's, from where a common vacuum level puts them."}, "search": ["the learned potential PET-MAD, with D3's dispersion, relaxed 32 placings, and has a work of separation of 0.64 J/m² for this one", "SrO ends, before relaxing and in one cell of its face, in SrO, SrO at 2.6 Å", "RbLaSe₂ ends, before relaxing and in one cell of its face, in RbLaSe₂, RbLaSe₂ at 2.2 Å"], "other_endings": [], "bonding": "shortest distance across 2.28 Å (La–O, the film's atom first); contacts within 1.17 times their covalent radii and 0.7 Å of both atoms' shortest: La–O 1.7 per nm² at 2.28 Å, Se–Sr 6.7 per nm² at 3.21–3.37 Å, Rb–Sr 3.4 per nm² at 3.53–3.61 Å", "structure": {"cell_A": [[3.641, 7.282, 0.0], [-14.563, 3.641, 0.0], [0.0, 0.0, 50.4]], "symbols": "Sr O Sr O Sr O Sr O Sr O Sr O Sr O Sr O Sr O Sr O Sr O Sr O Sr O Sr O Sr O Sr O Sr O Sr O Sr O Sr O Sr O Sr O Sr O Sr O Sr O Sr O Sr O Sr O Sr O Sr O Sr O Sr O Sr O Sr O Sr O Sr O Sr O Sr O Sr O Sr O Sr O Sr O Sr O Sr O Sr O Sr O Sr O Sr O Sr O Sr O Sr O Sr O Sr O Sr O Sr O Sr O Sr O Sr O Sr O Sr O Sr O Sr O Sr O Rb La Se Se Rb La Se Se Rb La Se Se Rb La Se Se Rb La Se Se Rb La Se Se Rb La Se Se Rb La Se Se Rb La Se Se Rb La Se Se Rb La Se Se Rb La Se Se Rb La Se Se Rb La Se Se Rb La Se Se Rb La Se Se Rb La Se Se Rb La Se Se", "substrate_atoms": 126, "positions_from_the_learned_potential_A": [[-10.92, 3.64, 7.01], [-9.1, 5.46, 7.08], [-9.1, 5.46, 9.56], [-10.92, 3.64, 9.56], [-10.92, 3.64, 12.14], [-9.1, 5.46, 12.14], [-9.1, 5.46, 14.72], [-10.92, 3.64, 14.72], [-10.92, 3.64, 17.29], [-9.1, 5.46, 17.29], [-9.11, 5.47, 19.81], [-10.89, 3.67, 19.89], [-10.92, 3.55, 22.37], [-9.03, 5.07, 23.27], [-10.92, 7.28, 7.01], [-9.1, 9.1, 7.08], [-9.1, 9.1, 9.56], [-10.92, 7.28, 9.56], [-10.92, 7.28, 12.14], [-9.1, 9.1, 12.14], [-9.1, 9.1, 14.72], [-10.92, 7.28, 14.72], [-10.92, 7.28, 17.29], [-9.1, 9.1, 17.29], [-9.14, 9.05, 19.93], [-10.92, 7.28, 19.84], [-10.91, 7.28, 23.12], [-9.19, 9.13, 22.38], [-7.28, 3.64, 7.01], [-5.46, 5.46, 7.08], [-5.46, 5.46, 9.56], [-7.28, 3.64, 9.56], [-7.28, 3.64, 12.14], [-5.46, 5.46, 12.14], [-5.46, 5.46, 14.72], [-7.28, 3.64, 14.72], [-7.28, 3.64, 17.29], [-5.46, 5.46, 17.29], [-5.46, 5.46, 19.93], [-7.32, 3.67, 19.88], [-7.2, 3.45, 22.4], [-5.47, 5.45, 22.47], [-7.28, 7.28, 7.01], [-5.46, 9.1, 7.08], [-5.46, 9.1, 9.56], [-7.28, 7.28, 9.56], [-7.28, 7.28, 12.14], [-5.46, 9.1, 12.14], [-5.46, 9.1, 14.72], [-7.28, 7.28, 14.72], [-7.28, 7.28, 17.29], [-5.46, 9.1, 17.29], [-5.48, 9.07, 19.83], [-7.34, 7.22, 19.94], [-7.21, 7.34, 22.63], [-5.55, 9.05, 22.2], [-3.64, 3.64, 7.01], [-1.82, 5.46, 7.08], [-1.82, 5.46, 9.56], [-3.64, 3.64, 9.56], [-3.64, 3.64, 12.14], [-1.82, 5.46, 12.14], [-1.82, 5.46, 14.72], [-3.64, 3.64, 14.72], [-3.64, 3.64, 17.29], [-1.82, 5.46, 17.29], [-1.82, 5.46, 19.93], [-3.64, 3.66, 19.87], [-3.63, 3.57, 22.47], [-1.81, 5.47, 22.47], [-3.64, 7.28, 7.01], [-5.46, 1.82, 7.08], [-5.46, 1.82, 9.56], [-3.64, 7.28, 9.56], [-3.64, 7.28, 12.14], [-5.46, 1.82, 12.14], [-5.46, 1.82, 14.72], [-3.64, 7.28, 14.72], [-3.64, 7.28, 17.29], [-5.46, 1.82, 17.29], [-5.46, 1.82, 19.78], [-3.64, 7.26, 19.87], [-3.64, 7.34, 22.46], [-5.46, 1.82, 22.14], [3.64, 7.28, 7.01], [-12.74, 5.46, 7.08], [-12.74, 5.46, 9.56], [-0.0, 0.0, 9.56], [0.0, 0.0, 12.14], [-12.74, 5.46, 12.14], [-12.74, 5.46, 14.72], [0.0, 0.0, 14.72], [0.0, 0.0, 17.29], [-12.74, 5.46, 17.29], [-12.7, 5.51, 19.92], [3.62, 7.25, 19.89], [0.01, 0.09, 22.37], [-12.65, 5.44, 22.38], [-0.0, 3.64, 7.01], [1.82, 5.46, 7.08], [1.82, 5.46, 9.56], [-0.0, 3.64, 9.56], [-0.0, 3.64, 12.14], [1.82, 5.46, 12.14], [1.82, 5.46, 14.72], [-0.0, 3.64, 14.72], [-0.0, 3.64, 17.29], [1.82, 5.46, 17.29], [1.83, 5.45, 19.81], [0.06, 3.7, 19.94], [-0.06, 3.58, 22.63], [1.76, 5.85, 23.26], [-0.0, 7.28, 7.01], [-1.82, 1.82, 7.08], [-1.82, 1.82, 9.56], [-0.0, 7.28, 9.56], [-0.0, 7.28, 12.14], [-1.82, 1.82, 12.14], [-1.82, 1.82, 14.72], [-0.0, 7.28, 14.72], [-0.0, 7.28, 17.29], [-1.82, 1.82, 17.29], [-1.8, 1.86, 19.83], [0.05, 7.25, 19.88], [-0.08, 7.46, 22.41], [-1.72, 1.88, 22.2], [-12.72, 3.65, 43.39], [-8.17, 4.55, 42.87], [-3.9, 9.06, 43.19], [-8.78, 7.34, 43.19], [-6.34, 8.19, 40.99], [-10.9, 7.29, 41.11], [-10.26, 4.3, 40.95], [-6.07, 4.8, 40.95], [-12.72, 3.64, 38.72], [-8.17, 4.55, 38.72], [-3.82, 8.89, 38.72], [-8.87, 7.5, 38.72], [-6.35, 8.19, 36.48], [-10.9, 7.28, 36.48], [-10.19, 4.33, 36.48], [-6.14, 4.77, 36.48], [-12.72, 3.64, 34.25], [-8.17, 4.55, 34.25], [-3.82, 8.89, 34.25], [-8.87, 7.5, 34.25], [-6.35, 8.19, 32.01], [-10.9, 7.28, 32.01], [-10.19, 4.33, 32.01], [-6.14, 4.77, 32.01], [-12.72, 3.64, 29.86], [-8.13, 4.53, 29.81], [-3.79, 8.9, 29.76], [-8.84, 7.48, 29.83], [-6.28, 8.2, 27.59], [-10.9, 7.28, 27.65], [-10.26, 4.33, 27.6], [-6.15, 4.79, 27.51], [-3.61, 5.48, 25.46], [-8.37, 4.7, 25.43], [-3.9, 9.06, 25.29], [-8.82, 7.61, 25.55], [-3.62, 5.47, 43.39], [0.93, 6.38, 42.87], [1.57, 3.59, 43.19], [-3.32, 1.87, 43.19], [-0.88, 2.73, 40.99], [-5.43, 1.82, 41.11], [-1.16, 6.12, 40.95], [3.03, 6.62, 40.95], [-3.62, 5.46, 38.72], [0.94, 6.37, 38.72], [1.64, 3.42, 38.72], [-3.4, 2.04, 38.72], [-0.88, 2.73, 36.48], [-5.44, 1.82, 36.48], [-1.09, 6.16, 36.48], [2.97, 6.59, 36.48], [-3.62, 5.46, 34.25], [0.94, 6.37, 34.25], [1.64, 3.42, 34.25], [-3.4, 2.04, 34.25], [-0.88, 2.73, 32.01], [-5.44, 1.82, 32.01], [-1.09, 6.16, 32.01], [2.97, 6.59, 32.01], [-3.62, 5.46, 29.78], [0.9, 6.39, 29.81], [1.61, 3.44, 29.83], [-3.44, 2.03, 29.76], [-0.95, 2.72, 27.6], [-5.43, 1.83, 27.39], [-1.08, 6.14, 27.51], [3.03, 6.59, 27.6], [-12.72, 3.64, 25.49], [1.13, 6.22, 25.43], [1.58, 3.32, 25.56], [-3.31, 1.87, 25.29]], "relaxed_positions_A": [[-10.92, 3.64, 7.01], [-9.1, 5.46, 7.08], [-9.1, 5.46, 9.56], [-10.92, 3.64, 9.56], [-10.92, 3.64, 12.14], [-9.1, 5.46, 12.14], [-9.1, 5.46, 14.72], [-10.92, 3.64, 14.72], [-10.92, 3.64, 17.29], [-9.1, 5.46, 17.29], [-9.11, 5.47, 19.81], [-10.89, 3.67, 19.89], [-10.93, 3.55, 22.36], [-9.04, 5.07, 23.25], [-10.92, 7.28, 7.01], [-9.1, 9.1, 7.08], [-9.1, 9.1, 9.56], [-10.92, 7.28, 9.56], [-10.92, 7.28, 12.14], [-9.1, 9.1, 12.14], [-9.1, 9.1, 14.72], [-10.92, 7.28, 14.72], [-10.92, 7.28, 17.29], [-9.1, 9.1, 17.29], [-9.14, 9.05, 19.92], [-10.92, 7.28, 19.83], [-10.91, 7.28, 23.12], [-9.18, 9.13, 22.36], [-7.28, 3.64, 7.01], [-5.46, 5.46, 7.08], [-5.46, 5.46, 9.56], [-7.28, 3.64, 9.56], [-7.28, 3.64, 12.14], [-5.46, 5.46, 12.14], [-5.46, 5.46, 14.72], [-7.28, 3.64, 14.72], [-7.28, 3.64, 17.29], [-5.46, 5.46, 17.29], [-5.46, 5.46, 19.93], [-7.32, 3.67, 19.88], [-7.2, 3.45, 22.39], [-5.47, 5.44, 22.47], [-7.28, 7.28, 7.01], [-5.46, 9.1, 7.08], [-5.46, 9.1, 9.56], [-7.28, 7.28, 9.56], [-7.28, 7.28, 12.14], [-5.46, 9.1, 12.14], [-5.46, 9.1, 14.72], [-7.28, 7.28, 14.72], [-7.28, 7.28, 17.29], [-5.46, 9.1, 17.29], [-5.48, 9.06, 19.82], [-7.34, 7.22, 19.93], [-7.22, 7.33, 22.61], [-5.55, 9.04, 22.18], [-3.64, 3.64, 7.01], [-1.82, 5.46, 7.08], [-1.82, 5.46, 9.56], [-3.64, 3.64, 9.56], [-3.64, 3.64, 12.14], [-1.82, 5.46, 12.14], [-1.82, 5.46, 14.72], [-3.64, 3.64, 14.72], [-3.64, 3.64, 17.29], [-1.82, 5.46, 17.29], [-1.82, 5.46, 19.93], [-3.64, 3.66, 19.87], [-3.63, 3.58, 22.46], [-1.8, 5.48, 22.47], [-3.64, 7.28, 7.01], [-5.46, 1.82, 7.08], [-5.46, 1.82, 9.56], [-3.64, 7.28, 9.56], [-3.64, 7.28, 12.14], [-5.46, 1.82, 12.14], [-5.46, 1.82, 14.72], [-3.64, 7.28, 14.72], [-3.64, 7.28, 17.29], [-5.46, 1.82, 17.29], [-5.46, 1.82, 19.78], [-3.64, 7.27, 19.87], [-3.65, 7.34, 22.46], [-5.46, 1.82, 22.13], [3.64, 7.28, 7.01], [-12.74, 5.46, 7.08], [-12.74, 5.46, 9.56], [-0.0, 0.0, 9.56], [0.0, 0.0, 12.14], [-12.74, 5.46, 12.14], [-12.74, 5.46, 14.72], [0.0, 0.0, 14.72], [0.0, 0.0, 17.29], [-12.74, 5.46, 17.29], [-12.71, 5.51, 19.92], [3.62, 7.25, 19.89], [0.01, 0.09, 22.36], [-12.65, 5.43, 22.37], [-0.0, 3.64, 7.01], [1.82, 5.46, 7.08], [1.82, 5.46, 9.56], [-0.0, 3.64, 9.56], [0.0, 3.64, 12.14], [1.82, 5.46, 12.14], [1.82, 5.46, 14.72], [0.0, 3.64, 14.72], [0.0, 3.64, 17.29], [1.82, 5.46, 17.29], [1.83, 5.45, 19.81], [0.06, 3.7, 19.94], [-0.06, 3.59, 22.62], [1.77, 5.85, 23.25], [-0.0, 7.28, 7.01], [-1.82, 1.82, 7.08], [-1.82, 1.82, 9.56], [-0.0, 7.28, 9.56], [0.0, 7.28, 12.14], [-1.82, 1.82, 12.14], [-1.82, 1.82, 14.72], [0.0, 7.28, 14.72], [0.0, 7.28, 17.29], [-1.82, 1.82, 17.29], [-1.8, 1.86, 19.82], [0.05, 7.26, 19.88], [-0.07, 7.47, 22.39], [-1.72, 1.88, 22.18], [-12.72, 3.65, 43.42], [-8.17, 4.55, 42.9], [-3.9, 9.06, 43.22], [-8.79, 7.34, 43.22], [-6.35, 8.19, 41.02], [-10.9, 7.29, 41.14], [-10.27, 4.3, 40.98], [-6.07, 4.8, 40.98], [-12.72, 3.64, 38.75], [-8.17, 4.55, 38.75], [-3.83, 8.89, 38.75], [-8.87, 7.5, 38.75], [-6.35, 8.19, 36.51], [-10.9, 7.28, 36.51], [-10.2, 4.33, 36.51], [-6.14, 4.77, 36.51], [-12.72, 3.64, 34.27], [-8.17, 4.55, 34.27], [-3.83, 8.89, 34.27], [-8.87, 7.5, 34.27], [-6.35, 8.19, 32.04], [-10.9, 7.28, 32.04], [-10.2, 4.33, 32.04], [-6.14, 4.77, 32.04], [-12.72, 3.64, 29.87], [-8.14, 4.54, 29.82], [-3.79, 8.9, 29.78], [-8.85, 7.48, 29.85], [-6.29, 8.2, 27.61], [-10.9, 7.28, 27.65], [-10.28, 4.33, 27.61], [-6.15, 4.79, 27.51], [-3.62, 5.47, 25.45], [-8.38, 4.71, 25.41], [-3.93, 9.05, 25.28], [-8.82, 7.62, 25.54], [-3.62, 5.47, 43.42], [0.93, 6.38, 42.9], [1.56, 3.59, 43.22], [-3.33, 1.87, 43.22], [-0.89, 2.73, 41.02], [-5.44, 1.82, 41.14], [-1.17, 6.13, 40.98], [3.03, 6.62, 40.98], [-3.62, 5.46, 38.75], [0.93, 6.37, 38.75], [1.63, 3.42, 38.75], [-3.41, 2.04, 38.75], [-0.89, 2.73, 36.51], [-5.44, 1.82, 36.51], [-1.1, 6.16, 36.51], [2.96, 6.59, 36.51], [-3.62, 5.46, 34.27], [0.93, 6.37, 34.27], [1.63, 3.42, 34.27], [-3.41, 2.04, 34.27], [-0.89, 2.73, 32.04], [-5.44, 1.82, 32.04], [-1.1, 6.16, 32.04], [2.96, 6.59, 32.04], [-3.62, 5.46, 29.79], [0.9, 6.39, 29.82], [1.61, 3.45, 29.85], [-3.44, 2.03, 29.78], [-0.95, 2.72, 27.61], [-5.44, 1.82, 27.39], [-1.09, 6.14, 27.51], [3.04, 6.6, 27.61], [-12.72, 3.64, 25.48], [1.14, 6.22, 25.41], [1.57, 3.3, 25.54], [-3.31, 1.87, 25.28]], "largest_force_eV_per_A": 0.02}, "run_times": ["structure search with the learned potential PET-MAD and D3 (198 atoms): 171 s on 16 vCPUs (Intel Xeon).", "r²SCAN+rVV10 potentials and edges of a bulk crystal in our DFT code, 2 runs (2 to 4 atoms): 5 to 6 s each on 16 vCPUs (AMD EPYC, Intel Xeon).", "HSE06 band edges of a bulk crystal in our DFT code, 2 runs (2 to 4 atoms): 6 to 10 s each on 16 vCPUs (AMD EPYC, Intel Xeon).", "r²SCAN+rVV10 relaxation of a slab in our DFT code, 3 runs (72 to 198 atoms): 83 to 382 s each on 16 vCPUs (AMD EPYC, Intel Xeon).", "r²SCAN+rVV10 single point of a slab in our DFT code, 3 runs (72 to 198 atoms): 53 to 468 s each on 16 vCPUs (Intel Xeon)."]}